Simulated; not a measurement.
{"formula": "EuY2S4", "space_group": "Pnma", "property": "magnetic ground state among collinear orders", "method": {"name": "r²SCAN", "program": "dft", "known_error": "On compounds whose moments are Eu's in our tests, it told rightly whether a magnet has a net moment or is an antiferromagnet in 40 of 65, gave a net moment to 25 of the 51 antiferromagnets, and gave moments to all 6 that have no magnetic order. Its competing phases and elements may have used any of our builds. Put on one zero, their energies agreed within 0.13 meV per atom in nine of ten, but about one magnetic run in fifty ended in another state."}, "notes": ["The moments are spins alone, and a site's is that within a sphere whose radius is about 0.4 of its atom's shortest bond.", "The polarisation is averaged over about 0.1 eV.", "r²SCAN can make the volume of a compound of divalent Eu 5% too small.", "r²SCAN can choose the wrong magnetic order in a metal."], "caution": "Some of these results are doubtful; see the notes after them.", "values": {"magnetic_order": "ferromagnetic", "kind_of_order_is_decided_in_this_method": false, "net_moment_μB_per_formula_unit": 6.98, "magnetisation_T": 0.48, "site_moments_μB": {"Eu": 6.78}, "spin_polarisation_at_fermi_level_percent": 86, "list_of_orders": [{"order": "spins opposed in none of the Eu–Eu pairs at 3.94 Å, none at 4.56 Å and half at 7.54 Å", "energy_meV_per_magnetic_atom": -0.2}, {"order": "spins opposed in none of the Eu–Eu pairs at 3.94 Å, none at 4.56 Å and all at 7.54 Å", "energy_meV_per_magnetic_atom": 0.0}, {"order": "parallel spins", "energy_meV_per_magnetic_atom": 0}, {"order": "spins opposed in none of the Eu–Eu pairs at 3.94 Å, half at 4.56 Å and half at 7.54 Å", "energy_meV_per_magnetic_atom": 0.4}, {"order": "spins opposed in all of the Eu–Eu pairs at 3.94 Å, half at 4.56 Å and half at 7.54 Å", "energy_meV_per_magnetic_atom": 7.3}]}, "structure": {"cell": {"a": 13.093, "b": 3.935, "c": 13.191}, "sites": [["Eu", "4c", 0.1321, 0.25, 0.0842], ["Y", "4c", 0.3523, 0.25, 0.2972], ["Y", "4c", 0.3942, 0.25, 0.9158], ["S", "4c", 0.0319, 0.25, 0.8805], ["S", "4c", 0.2403, 0.25, 0.472], ["S", "4c", 0.2824, 0.25, 0.7372], ["S", "4c", 0.4657, 0.25, 0.1174]], "relaxed_in": "r²SCAN", "starting_structure": "a guess, made by putting other elements into another crystal's structure, and relaxing or resizing it with learned potentials"}, "ground_state": {"method": "r²SCAN", "program": "dft", "energy_above_hull_meV_per_atom": 0}, "notes_on_the_results": {"notes": ["By their coarse meshes of k-points, the list's energies can be several meV off.", "The magnetic order is undecided, since the lowest states are too close to rank with confidence. One of them has opposed spins and no net moment, and the values are for another.", "No state is clearly lower than this one, of those found from nine collinear starts. The list's distances and energies, per Eu, are from rougher runs with fewer k-points, on the structure relaxed from parallel spins. With the full k-points, and relaxed only where that promised a gain, the best other state lies 0.3 meV per Eu lower. That is so slight that parallel spins are shown by convention. The list leaves out further states, from +0.6 up.", "It isn't a half-metal: the minority spin has a gap of 1.91 eV, but the Fermi level lies 0.23 eV above it. r²SCAN puts europium's filled 4f states too high, which often closes a gap, and then makes its magnetic order and spin polarisation unreliable. In that functional the crystal's electrons nearly fill whole bands, so the real one may well be a semiconductor."]}}